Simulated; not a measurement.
{"formula": "Mn2Pd8S", "space_group": "P4/mmm", "property": "orbital make-up of the electronic states", "method": {"name": "r²SCAN, with Löwdin's projections of the states", "program": "our DFT code", "known_error": "In our tests on 61 crystals, our DFT code and VASP agreed within 0.05 eV on a centre and 1 point on a share nine times in ten, but another choice of orbitals often changes a share by 10 to 60% of itself, and typically moves a centre by 0.1 eV, or by 0.3 for an early metal's d and 0.7 for a metal's p."}, "notes": ["Our DFT code projects the states on free atoms' orbitals, made orthogonal by Löwdin's method, and our own script averages over energy, so counts and shares are approximate.", "A shell's centre is the mean energy of the middle 80% of its filled states, over all its element's atoms, and its marks are the means around their 10% and 90% points. Its count includes its share of the bonds, so a formally empty shell has one too.", "Energies are from the Fermi level, and states are counted down to −12 eV, or −17 for S 3p. A shell may have gaps between its marks, so its centre is a mean and needn't be a level. Weight in a distant band can pull a mark far out, and the centre too.", "Densities of states are of both spins, and are converged to about 5%, except beside narrow peaks and in dips. Those at the Fermi level are averaged over about 0.1 eV, so beside a steep edge they take in its tail.", "The rest of the states lies in shells that aren't named, such as most elements' outer s, or in no orbital, as between the atoms. Most metals' empty p shells aren't projected on, so their neighbours' counts and shares take in part of that weight.", "The remaining notes are on the crystal's structure and ground state.", "r²SCAN can give a metal moments that are too large, or that the real one lacks, and can choose the wrong order."], "structure": {"cell": {"a": 3.922, "c": 10.745}, "sites": [["Mn", "2g", 0, 0, 0.3227], ["Pd", "2e", 0, 0.5, 0.5], ["Pd", "2h", 0.5, 0.5, 0.318], ["Pd", "4i", 0, 0.5, 0.1362], ["S", "1c", 0.5, 0.5, 0]], "relaxed_in": "r²SCAN", "starting_structure": "a guess, made by putting other elements into another crystal's structure, and relaxing or resizing it with learned potentials"}, "values": {"filled_shells": {"Mn 3d": {"electrons_per_atom": 5.4, "centre_eV": -2.89, "lower_mark_eV": -4.6, "upper_mark_eV": -1.0}, "Pd 4d": {"electrons_per_atom": 9.3, "centre_eV": -2.78, "lower_mark_eV": -4.7, "upper_mark_eV": -0.9}, "S 3p": {"electrons_per_atom": 4.3, "centre_eV": -6.21, "lower_mark_eV": -7.4, "upper_mark_eV": -1.5}}, "states_at_the_fermi_level_per_eV_per_atom": 0.44, "mean_states_per_eV_per_atom_in_ranges_from_the_fermi_level": {"−1.5 to 0 eV": 1.21, "−0.3 to 0 eV": 0.64, "0 to 0.3 eV": 0.41, "0 to 1.5 eV": 0.31}, "shares_at_the_fermi_level_percent": {"Pd 4d": 60, "S 3p": 9, "Mn 3d": 7, "the rest": 23}, "states_at_the_fermi_level_per_eV_per_atom_of_its_element": {"Mn 3d": 0.17, "Pd 4d": 0.37, "S 3p": 0.46}}, "ground_state": {"method": "r²SCAN", "program": "our DFT code", "energy_above_hull_meV_per_atom": 1, "magnetic_order": "ferromagnetic"}, "notes_on_the_results": {"notes": ["Within 1.5 eV of the Fermi level the density of states, per eV and atom and averaged over about 0.1 eV, is highest (1.93) at the lower end of that range. Within 1.5 eV of the Fermi level it is lowest (0.24) at +0.90 eV."]}, "run_times": {"this_property": ["Our DFT code, r²SCAN single point with density of states (11 atoms, 324 k-points, 1,734-point k-mesh for the density of states, spin-polarised): 43 s on 16 vCPUs (AMD EPYC)."]}}